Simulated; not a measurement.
{"series": "The wires of Ta2N (anti-CdI2 type) along [0001]", "what_changes": "the diameter, and with it the cross-section's shape and any surplus element", "about": "These values are gathered from the members' own records, and the series may have further members that aren't given here. A pair of members is compared in the methods that have both. The methods disagree on it if two put it in opposite orders, each by more than any stated margin, and it's otherwise too close to tell if one is within that margin. Signs are counted likewise. A percentage is null where the mean size is within the margin. Agreement between methods doesn't show that they're right.", "quantities": [{"quantity": "the ballistic conductance per area along [0001], in 1/(fΩ m²)", "methods_and_checks": [{"for": ["0.46 nm, of Ta4N2", "0.65 nm, of Ta8N4", "1.02 nm, of Ta20N10"], "about": "Plane-wave DFT in VASP, for perfect, free-standing cuts through the crystal, relaxed in r²SCAN in their shortest repeat, and scaled to each other method's lattice. PBEsol+SOC has spin–orbit coupling. Sizes are nominal. The ballistic conductance counts the open channels at 300 K, and isn't a resistivity. It hasn't been checked against measurements."}, {"for": ["0.79 nm, of Ta12N6"], "about": "Plane-wave DFT in VASP, for perfect, free-standing cuts through the crystal, relaxed in r²SCAN in their shortest repeat, and scaled to each other method's lattice. Sizes are nominal. The ballistic conductance counts the open channels at 300 K, and isn't a resistivity. It hasn't been checked against measurements."}], "members": [{"member": "0.46 nm, of Ta4N2", "note": "It has moments in r²SCAN, unlike the bulk in these runs. r²SCAN tends to overestimate a metal's moments, so they may be too large or spurious. In r²SCAN two starts ended in different states of the spins, and this is the lowest that we found. PBEsol's state has some spin, which PBEsol+SOC leaves out, so their difference needn't have the size, or even the sign, of spin–orbit coupling's own effect.", "r²SCAN": 0.72, "PBEsol": 0.802, "RPBE": 0.741, "PBEsol+SOC": 1.0}, {"member": "0.65 nm, of Ta8N4", "note": "It has moments in r²SCAN, unlike the bulk in these runs. r²SCAN tends to overestimate a metal's moments, so they may be too large or spurious. In r²SCAN two starts ended in different states of the spins, and this is the lowest that we found. PBEsol's state has some spin, which PBEsol+SOC leaves out, so their difference needn't have the size, or even the sign, of spin–orbit coupling's own effect. In r²SCAN the conductance changes by over half within 0.1 eV of the chemical potential, so a small error in the levels would move it much. In RPBE two starts ended in different states of the spins. ", "r²SCAN": 0.167, "PBEsol": 0.352, "RPBE": 0.39, "PBEsol+SOC": 0.319}, {"member": "0.79 nm, of Ta12N6", "note": "It has moments in r²SCAN, unlike the bulk in these runs. r²SCAN tends to overestimate a metal's moments, so they may be too large or spurious. In r²SCAN the conductance changes by over half within 0.1 eV of the chemical potential, so a small error in the levels would move it much.", "r²SCAN": 0.0977, "PBEsol": 0.225, "RPBE": 0.173}, {"member": "1.02 nm, of Ta20N10", "note": "It has moments in r²SCAN, unlike the bulk in these runs. r²SCAN tends to overestimate a metal's moments, so they may be too large or spurious. The methods differ by over half on the largest moment, which is part of their spread. PBEsol's state has some spin, which PBEsol+SOC leaves out, so their difference needn't have the size, or even the sign, of spin–orbit coupling's own effect. In RPBE two starts ended in different states of the spins. ", "r²SCAN": 0.363, "PBEsol": 0.302, "RPBE": 0.284, "PBEsol+SOC": 0.255}], "agreement": {"margin": 0.03, "all methods": {"on_each_member's_sign": {"agree": 4, "disagree": 0}, "on_each_pair's_order": {"agree": 5, "disagree": 1}}, "PBEsol against r²SCAN": {"on_each_member's_sign": {"agree": 4, "disagree": 0}, "on_each_pair's_order": {"agree": 5, "disagree": 1}, "mean_difference": 0.0833, "mean_absolute_difference_as_percent_of_the_mean_size": 33.8, "mean_absolute_difference_in_changes_between_members_as_percent_of_their_mean_size": 38.0}, "RPBE against r²SCAN": {"on_each_member's_sign": {"agree": 4, "disagree": 0}, "on_each_pair's_order": {"agree": 5, "disagree": 1}, "mean_difference": 0.0601, "mean_absolute_difference_as_percent_of_the_mean_size": 29.6, "mean_absolute_difference_in_changes_between_members_as_percent_of_their_mean_size": 46.6}, "PBEsol+SOC against r²SCAN": {"on_each_member's_sign": {"agree": 3, "disagree": 0}, "on_each_pair's_order": {"agree": 2, "disagree": 1}, "mean_difference": 0.108, "mean_absolute_difference_as_percent_of_the_mean_size": 43.2, "mean_absolute_difference_in_changes_between_members_as_percent_of_their_mean_size": 70.2}}}, {"quantity": "the excess energy over the bulk and any surplus element, for the nominal surface, in J/m²", "methods_and_checks": [{"for": ["0.46 nm, of Ta4N2", "0.65 nm, of Ta8N4", "1.02 nm, of Ta20N10"], "about": "Plane-wave DFT in VASP, for perfect, free-standing cuts through the crystal, relaxed in r²SCAN in their shortest repeat, and scaled to each other method's lattice. PBEsol+SOC has spin–orbit coupling. Sizes are nominal. The ballistic conductance counts the open channels at 300 K, and isn't a resistivity. It hasn't been checked against measurements."}, {"for": ["0.79 nm, of Ta12N6"], "about": "Plane-wave DFT in VASP, for perfect, free-standing cuts through the crystal, relaxed in r²SCAN in their shortest repeat, and scaled to each other method's lattice. Sizes are nominal. The ballistic conductance counts the open channels at 300 K, and isn't a resistivity. It hasn't been checked against measurements."}], "members": [{"member": "0.46 nm, of Ta4N2", "note": "It has moments in r²SCAN, unlike the bulk in these runs. r²SCAN tends to overestimate a metal's moments, so they may be too large or spurious. In r²SCAN two starts ended in different states of the spins, and this is the lowest that we found. PBEsol's state has some spin, which PBEsol+SOC leaves out, so their difference needn't have the size, or even the sign, of spin–orbit coupling's own effect.", "r²SCAN": 2.96, "PBEsol": 3.14, "RPBE": 2.5}, {"member": "0.65 nm, of Ta8N4", "note": "It has moments in r²SCAN, unlike the bulk in these runs. r²SCAN tends to overestimate a metal's moments, so they may be too large or spurious. In r²SCAN two starts ended in different states of the spins, and this is the lowest that we found. PBEsol's state has some spin, which PBEsol+SOC leaves out, so their difference needn't have the size, or even the sign, of spin–orbit coupling's own effect. In r²SCAN the conductance changes by over half within 0.1 eV of the chemical potential, so a small error in the levels would move it much. In RPBE two starts ended in different states of the spins. ", "r²SCAN": 2.95, "PBEsol": 3.15, "RPBE": 2.54}, {"member": "0.79 nm, of Ta12N6", "note": "It has moments in r²SCAN, unlike the bulk in these runs. r²SCAN tends to overestimate a metal's moments, so they may be too large or spurious. In r²SCAN the conductance changes by over half within 0.1 eV of the chemical potential, so a small error in the levels would move it much.", "r²SCAN": 3.08, "PBEsol": 3.29, "RPBE": 2.68}, {"member": "1.02 nm, of Ta20N10", "note": "It has moments in r²SCAN, unlike the bulk in these runs. r²SCAN tends to overestimate a metal's moments, so they may be too large or spurious. The methods differ by over half on the largest moment, which is part of their spread. PBEsol's state has some spin, which PBEsol+SOC leaves out, so their difference needn't have the size, or even the sign, of spin–orbit coupling's own effect. In RPBE two starts ended in different states of the spins. ", "r²SCAN": 3.01, "PBEsol": 3.22, "RPBE": 2.61}], "agreement": {"margin": 0.03, "all methods": {"on_each_member's_sign": {"agree": 4, "disagree": 0}, "on_each_pair's_order": {"agree": 5, "disagree": 0, "too_close_to_tell": 1}}, "PBEsol against r²SCAN": {"on_each_member's_sign": {"agree": 4, "disagree": 0}, "on_each_pair's_order": {"agree": 5, "disagree": 0, "too_close_to_tell": 1}, "mean_difference": 0.2, "mean_absolute_difference_as_percent_of_the_mean_size": 6.7, "mean_absolute_difference_in_changes_between_members_as_percent_of_their_mean_size": 22.7}, "RPBE against r²SCAN": {"on_each_member's_sign": {"agree": 4, "disagree": 0}, "on_each_pair's_order": {"agree": 5, "disagree": 0, "too_close_to_tell": 1}, "mean_difference": -0.417, "mean_absolute_difference_as_percent_of_the_mean_size": 13.9, "mean_absolute_difference_in_changes_between_members_as_percent_of_their_mean_size": 43.2}}}]}